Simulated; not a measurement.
{"formula": "PdHfSe2", "space_group": "P2_1/c", "property": "effective masses", "method": {"name": "r²SCAN+rVV10 without spin–orbit coupling or phonons, as the bare bands' conductivity masses, averaged over each edge's carriers at 300 K", "program": "The DFT code and BoltzTraP2 26.3.1"}, "notes": ["The layers lie in the bc plane.", "A carrier's mass is the harmonic mean over directions.", "The distance to the next band is the least at one k-point, among the states within 0.1 eV of the edge."], "caution": "Some of these results are doubtful; see the notes after them.", "values": {"electron_mass_mₑ": 1.1, "electron_masses_by_direction_mₑ": {"along c": 0.59, "along b": 1.1, "normal to the bc plane": 25}, "electron_mass_within_layers_mₑ": 0.76, "electron_density_of_states_mass_mₑ": 1.9, "effective_density_of_conduction_states_at_300_K_per_cm3": 6.7e+19, "conduction_bottom_at": "Γ", "distance_to_the_next_conduction_band_eV": 0.27, "hole_mass_mₑ": 0.63, "hole_masses_by_direction_mₑ": {"at 6° from the normal to the ab plane": 0.34, "at 6° from a": 0.72, "along b": 2.2}, "hole_mass_within_layers_mₑ": 0.63, "hole_density_of_states_mass_mₑ": 0.83, "effective_density_of_valence_states_at_300_K_per_cm3": 1.9e+19, "valence_top_at": "Γ", "distance_to_the_next_valence_band_eV": 0.27}, "structure": {"cell": {"a": 7.533, "b": 6.714, "c": 8.279, "beta": 117.64}, "sites": [["Pd", "4e", 0.1126, 0.1634, 0.0598], ["Hf", "4e", 0.0476, 0.5495, 0.8156], ["Se", "4e", 0.2236, 0.7048, 0.1688], ["Se", "4e", 0.318, 0.2324, 0.3955]], "relaxed_in": "r²SCAN+rVV10", "starting_structure": "a guess, made by putting other elements into a known structure and scaling its cell"}, "ground_state": {"method": "r²SCAN+rVV10", "program": "dft", "energy_above_hull_meV_per_atom": 170, "magnetic_order": "none"}, "notes_on_the_results": {"notes": ["The gap of these bands, 0.51 eV, is well under HSE06's with spin–orbit coupling, 0.92, so their edges may be other states than the real ones, or have other shapes.", "The remaining notes are on the crystal's structure and ground state.", "At its size, the gap in r²SCAN+rVV10 is typically 20 to 40% too narrow, by our tests, and can be under half the real one."], "on_the_method": {"known_error": "These bands' gap is far from HSE06's, which our tests don't cover, and a light band's mass can then be off by a factor of two or more."}}, "run_times": {"this_property": ["r²SCAN+rVV10 single point with band energies, 6 runs (16 atoms, 64 k-points): from 19 s (bands at 48 k-points) to 49 s (bands at 320 k-points) on 16 vCPUs (AMD EPYC), summing to 3.5 min.", "BoltzTraP2, band interpolation and Boltzmann transport (16 atoms, 6 bands, 708 irreducible k-points): 27 s on 4 vCPUs (AMD EPYC).", "Together these used 58 vCPU-minutes."]}}